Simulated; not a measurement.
{"material": "amorphous Si₅₁Al₃₀La₁₉ oxynitride with 39% N", "family": "silicate, aluminate and oxynitride glasses", "design": {"Al": 30, "Mg": 0, "Sr": 0, "La": 19, "Y": 0, "Sc": 0, "Ta": 0, "Ti": 0, "nitrogen": 39}, "nominal_atomic_percent": {"Si": 20.66, "Al": 12.15, "La": 7.7, "O": 36.29, "N": 23.2}, "method": "One small cell of this glass, which a learned potential quenched from the melt. r²SCAN in the DFT code relaxed the atoms without spin, in a cell whose volume the potential had set, and HSE06 was run on the result. A gap lies between a cell's highest filled and lowest empty levels at Γ, so tail and defect states count. The formation energy is from the elements' crystals and O₂ and N₂ molecules, with no correction. The quench is many orders of magnitude faster than any real melt's, and the glass has no hydrogen or pores, so a deposited film may be denser or lighter. This composition may crystallise, unmix or lose nitrogen when it is really melted.", "check_against_measurements": "None of these values has been checked against measurements.", "atoms_in_the_cell": {"Al": 10, "La": 6, "N": 18, "O": 29, "Si": 16}, "shows_crystalline_order": false, "formation_energy_ev_per_atom": -2.387, "r2scan_gap_ev": 3.007, "hse06_gap_ev": 4.017, "relaxation": {"converged": true, "steps": 21, "energy_change_ev": -0.19, "largest_force_left_ev_per_angstrom": 0.049}, "structure_from_the_learned_potential": {"cubic_cell_side_angstrom": 10.054, "positions_angstrom": {"Al": [[8.536, 7.387, 2.387], [8.025, 6.462, 8.145], [10.022, 8.485, 6.39], [9.455, 4.977, 0.222], [2.615, 8.581, 8.025], [9.505, 3.629, 4.195], [5.816, 9.921, 1.949], [4.641, 4.776, 3.184], [7.694, 9.524, 7.33], [1.2, 1.691, 2.811]], "La": [[5.713, 1.8, 9.407], [2.164, 1.378, 6.556], [5.969, 7.122, 5.488], [8.76, 3.177, 7.538], [2.444, 5.788, 6.03], [2.519, 7.116, 0.481]], "N": [[5.282, 3.314, 4.129], [1.55, 1.817, 1.03], [0.484, 7.385, 4.912], [7.111, 1.271, 4.535], [9.61, 0.862, 3.198], [0.086, 8.317, 2.231], [4.886, 7.079, 0.16], [3.701, 0.014, 1.487], [5.055, 9.563, 3.68], [7.863, 6.454, 3.943], [9.371, 0.417, 0.439], [6.03, 5.187, 1.999], [8.571, 7.222, 6.54], [4.475, 1.195, 5.856], [0.378, 1.586, 8.473], [7.932, 3.585, 3.328], [8.839, 5.731, 1.724], [1.79, 9.417, 9.497]], "O": [[9.398, 5.315, 8.543], [7.009, 5.197, 7.272], [4.215, 5.977, 4.419], [9.622, 2.266, 5.355], [6.396, 9.315, 6.067], [1.573, 6.136, 2.909], [3.499, 1.467, 9.132], [3.274, 4.407, 2.144], [9.116, 3.211, 0.128], [4.333, 8.839, 8.207], [6.857, 8.113, 8.297], [2.23, 6.894, 8.226], [1.669, 9.137, 6.651], [2.576, 8.419, 3.392], [5.374, 4.478, 9.363], [2.44, 0.942, 3.809], [6.275, 1.652, 1.979], [9.392, 9.039, 8.102], [5.979, 9.61, 0.164], [7.328, 6.053, 9.75], [0.92, 3.516, 3.144], [4.545, 5.896, 7.13], [9.693, 4.875, 5.41], [7.404, 1.143, 7.951], [8.998, 9.868, 5.813], [7.694, 9.032, 2.181], [5.357, 3.31, 7.061], [1.176, 4.942, 0.684], [3.063, 3.499, 5.835]], "Si": [[2.679, 0.696, 0.285], [5.499, 8.348, 9.253], [5.51, 4.785, 7.735], [7.611, 5.124, 2.698], [6.619, 2.49, 3.398], [4.585, 2.852, 5.609], [0.204, 9.992, 9.079], [3.424, 9.819, 3.147], [1.702, 4.658, 2.195], [1.131, 7.673, 3.392], [0.107, 1.967, 0.109], [8.783, 0.961, 4.682], [5.9, 5.74, 0.387], [5.699, 0.352, 5.06], [9.229, 9.779, 1.979], [9.104, 6.418, 5.178]]}}, "structure_relaxed_by_dft": {"cubic_cell_side_angstrom": 10.054, "positions_angstrom": {"Al": [[8.636, 7.375, 2.435], [8.028, 6.438, 8.142], [10.021, 8.511, 6.389], [9.504, 4.993, 0.205], [2.558, 8.613, 8.012], [9.537, 3.646, 4.205], [6.158, 9.922, 2.026], [4.654, 4.771, 3.191], [7.623, 9.453, 7.291], [1.26, 1.747, 2.794]], "La": [[5.542, 1.65, 9.334], [2.197, 1.426, 6.67], [6.015, 6.998, 5.523], [8.633, 3.123, 7.565], [2.453, 5.778, 6.059], [2.557, 7.308, 0.543]], "N": [[5.311, 3.309, 4.129], [1.465, 1.851, 0.993], [0.493, 7.419, 4.926], [7.125, 1.254, 4.517], [9.679, 0.888, 3.22], [0.172, 8.335, 2.22], [4.879, 7.008, 0.144], [3.47, 9.914, 1.345], [5.087, 9.656, 3.554], [7.888, 6.441, 3.95], [9.288, 0.421, 0.453], [6.062, 5.196, 2.018], [8.557, 7.233, 6.54], [4.509, 1.166, 5.862], [0.26, 1.583, 8.47], [7.963, 3.603, 3.339], [8.88, 5.746, 1.718], [1.644, 9.417, 9.444]], "O": [[9.406, 5.295, 8.52], [7.0, 5.185, 7.267], [4.225, 5.969, 4.432], [9.605, 2.293, 5.383], [6.368, 9.237, 5.98], [1.636, 6.178, 2.925], [3.29, 1.469, 9.032], [3.291, 4.39, 2.161], [9.071, 3.249, 0.138], [4.254, 8.921, 8.395], [6.76, 8.087, 8.268], [2.183, 6.933, 8.143], [1.658, 9.211, 6.627], [2.631, 8.455, 3.478], [5.461, 4.403, 9.386], [2.543, 1.014, 3.713], [6.354, 1.672, 1.962], [9.307, 9.0, 8.098], [6.014, 9.538, 0.27], [7.35, 6.077, 9.758], [0.947, 3.562, 3.144], [4.532, 5.841, 7.176], [9.748, 4.909, 5.402], [7.296, 1.061, 7.935], [8.977, 9.871, 5.812], [7.796, 9.042, 2.281], [5.381, 3.275, 7.074], [1.213, 4.998, 0.678], [3.101, 3.484, 5.852]], "Si": [[2.515, 0.679, 0.229], [5.48, 8.322, 9.315], [5.513, 4.742, 7.768], [7.647, 5.138, 2.689], [6.658, 2.501, 3.396], [4.616, 2.824, 5.603], [0.07, 9.991, 9.066], [3.445, 9.848, 3.028], [1.735, 4.714, 2.184], [1.199, 7.706, 3.428], [0.009, 1.977, 0.109], [8.806, 0.972, 4.686], [5.938, 5.711, 0.393], [5.701, 0.319, 5.013], [9.314, 9.793, 2.01], [9.129, 6.437, 5.178]]}}, "run_times": ["a learned potential's quench at 7 K/ps in LAMMPS, 4 melts to a run, 4 runs (400 atoms): 4,676 to 4,713 s each on 4 vCPUs (AMD EPYC).", "a learned potential's quench of 6 small cells in LAMMPS (79 atoms): 247 s on 4 vCPUs (AMD EPYC).", "r²SCAN relaxation, 6 runs (79 atoms): 23 to 71 s each on 16 vCPUs (AMD EPYC, Intel Xeon).", "r²SCAN single point, 6 runs (79 atoms): 6 to 14 s each on 16 vCPUs (AMD EPYC).", "HSE06 single point, 6 runs (79 atoms): 12 to 36 s each on 16 vCPUs (AMD EPYC, Intel Xeon)."]}